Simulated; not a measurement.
{"formula": "FrCaAsO4", "space_group": "P2_1/m", "property": "orbital make-up of the electronic states", "method": {"name": "r²SCAN, with Löwdin's projections of the states", "program": "our DFT code", "known_error": "In our tests on 61 crystals, our DFT code and VASP agreed within 0.05 eV on a centre and 1 point on a share nine times in ten, but another choice of orbitals often changes a share by 10 to 60% of itself, and typically moves a centre by 0.1 eV, or by 0.3 for an early metal's d and 0.7 for a metal's p."}, "notes": ["Our DFT code projects the states on free atoms' orbitals, made orthogonal by Löwdin's method, and our own script averages over energy, so counts and shares are approximate.", "A shell's centre is the mean energy of the middle 80% of its filled states, over all its element's atoms, and its marks are the means around their 10% and 90% points. Its count includes its share of the bonds, so a formally empty shell has one too.", "What a shell has below the lowest energy that is counted, as in the 2s bands of N, O and F, is left out, so its count can be short.", "Energies are from the valence-band top, and states are counted down to −12 eV, or −17 for As 4s. A shell may have gaps between its marks, so its centre is a mean and needn't be a level. Weight in a distant band can pull a mark far out, and the centre too.", "The shares of the highest filled and the lowest empty state are means over any states that are degenerate with them. Those within 0.3 eV can differ, since a flatter band nearby can outweigh that state.", "The empty d shell of Ca is projected on for the shares, and not for the counts.", "The d shell of Ca is wide enough to take in part of the neighbours' states, so its weight in the filled states can be too high.", "The values leave out spin–orbit coupling.", "The remaining notes are on the crystal's structure and ground state.", "Nearly all the compounds of Fr from which the hull is built are copies of like elements' compounds, so a missing competing phase is likelier than usual.", "The gap in r²SCAN is typically 20 to 30% too narrow, by our tests."], "caution": "Some of these results are doubtful; see the notes after them.", "values": {"filled_shells": {"As 4s": {"electrons_per_atom": 0.5, "centre_eV": -7.4, "lower_mark_eV": -7.5, "upper_mark_eV": -7.1}, "As 4p": {"electrons_per_atom": 1.2, "centre_eV": -3.78, "lower_mark_eV": -4.7, "upper_mark_eV": -3.2}, "O 2p": {"electrons_per_atom": 5.1, "centre_eV": -1.59, "lower_mark_eV": -4.6, "upper_mark_eV": -0.3}}, "shares_within_0.3_eV_of_the_valence_band_top_percent": {"O 2p": 97, "Ca 3d": 1, "the rest": 2}, "shares_within_0.3_eV_of_the_conduction_band_bottom_percent": {"O 2p": 11, "As 4s": 6, "Ca 3d": 1, "the rest": 82}, "shares_of_the_highest_filled_state_percent": {"O 2p": 98, "the rest": 1}, "shares_of_the_lowest_empty_state_percent": {"O 2p": 9, "As 4s": 6, "Ca 3d": 1, "the rest": 85}}, "structure": {"cell": {"a": 5.821, "b": 5.979, "c": 8.103, "beta": 107.72}, "sites": [["Fr", "2e", 0.2076, 0.25, 0.4343], ["Ca", "2e", 0.2894, 0.25, 0.961], ["As", "2e", 0.746, 0.25, 0.8537], ["O", "2e", 0.9132, 0.25, 0.7157], ["O", "2e", 0.9429, 0.25, 0.0556], ["O", "4f", 0.4456, 0.5283, 0.1705]], "relaxed_in": "r²SCAN", "starting_structure": "a guess, made by putting other elements into another crystal's structure, with its cell estimated from like compounds, by learned potentials and a fit to DFT's volumes"}, "ground_state": {"method": "r²SCAN", "program": "our DFT code", "energy_above_hull_meV_per_atom": 0, "magnetic_order": "none"}, "notes_on_the_results": {"notes": ["The rest of the states lies in shells that aren't named, such as most elements' outer s, or in no orbital, as between the atoms. At the conduction-band bottom it is so large that the named shells are a poor description. Most metals' empty p shells aren't projected on, so their neighbours' counts and shares take in part of that weight."]}, "run_times": {"this_property": ["Our DFT code, r²SCAN single point with density of states, 2 runs (14 atoms, 100 k-points, 700-point k-mesh for the density of states): 45 to 61 s each on 16 vCPUs (Intel Xeon).", "Of these, the runs added for the analysis of the shells (methods run: r²SCAN) used 16 vCPU-minutes.", "Of these, the runs added for the analysis of the band edges (methods run: r²SCAN) used 12 vCPU-minutes.", "A calculation may also rest on runs that weren't added for it."]}}